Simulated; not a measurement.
{"formula": "Y10Mg3Ni", "space_group": "P6_3/mmc", "property": "magnetic ground state among collinear orders", "method": {"name": "r²SCAN", "program": "dft", "known_error": "On metals of V to Ni other than oxides and halides in our tests, it told rightly whether a magnet has a net moment or is an antiferromagnet in 82 of 96, made strong magnets' net moments 14% too large on average, and gave moments to 13 of 22 that have no magnetic order. Its competing phases and elements may have used any of our builds. Put on one zero, their energies agreed within 0.13 meV per atom in nine of ten, but about one magnetic run in fifty ended in another state."}, "values": {"magnetic_order": "none", "kind_of_order_is_decided_in_this_method": true, "net_moment_μB_per_formula_unit": 0.0}, "structure": {"cell": {"a": 9.799, "c": 9.902}, "sites": [["Y", "2a", 0, 0, 0], ["Y", "6h", 0.5443, 0.0886, 0.25], ["Y", "12k", 0.2124, 0.4248, 0.0634], ["Mg", "6h", 0.8878, 0.7756, 0.25], ["Ni", "2c", "1/3", "2/3", 0.25]], "relaxed_in": "r²SCAN", "starting_structure": "a guess, made by putting other elements into another crystal's structure, and relaxing or resizing it with learned potentials"}, "ground_state": {"method": "r²SCAN", "program": "dft", "energy_above_hull_meV_per_atom": 19}, "notes_on_the_results": {"notes": ["No lower state came from starting with parallel or opposed spins."]}}